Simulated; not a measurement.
{"material": "Fm-3m Au(111) on P-3m1 AgBiS₂(0001)", "family": "metals on semiconductors and insulators", "design": {"substrate": "AgBiS2", "film": "Au", "fit": 1}, "method": "Our DFT code. r²SCAN+rVV10 with PAW at 480 eV and a dipole correction, on two stoichiometric slabs that meet at one interface, in vacuum. A metal's slab is about 12 Å thick, and another's about 18 to 22 Å, or less in the densest crystals. The learned potential PET-MAD, with D3, thins the strained film, relaxes each slab's far face, and searches the placings of a few stored endings. It moves a magnetic metal, and some other magnets, only as a whole, and those thin as a usual metal does. For up to three pairs of endings, DFT then relaxes up to 6 Å on each side of the interface, with the rest of the film rigid, and the same atoms of each slab alone. The values are those of the pair with the highest work of separation less the cost of its two cuts, which is the potential's less what the bare slabs gain in DFT. Band edges are the unstrained bulk crystals' in HSE06, plus spin–orbit shifts from r²SCAN in VASP where an element is as heavy as Cu (in a magnet, only with Se, Br, Te or I). They are lined up by the atoms' potentials in each slab's middle, and followed to the interface along any field there. Where a metal's carriers enter r²SCAN's own bands, they are read just behind the relaxed atoms. The crystals were relaxed once beforehand in VASP's r²SCAN+rVV10, and PET-MAD ranked their faces.", "check_against_measurements": {"summary": "The barriers were compared with published measurements on 249 pairs, whatever face was measured and with a pair's two barriers related by its measured gap, and were 0.45 eV off for electrons and 0.53 for holes (root mean square), with the largest misses on wide gaps. Their differences between two substrates under one metal beat predicting none, though for electrons only narrowly without the gaps of over 5 eV, but those between two metals on one substrate didn't: they were 0.44 eV off against 0.38, though 70% of those measured at 0.2 eV or more had the right sign. The works were compared with those of 62 pairs, mostly from liquid drops on ceramics or glass and then raised by 28% (the median by which the solid metals' calculated surface energies exceed their liquids' measured surface tensions), and were 0.76 J/m² too high on average, most of all on nitrides, SiC and diamond, and their differences were worse than predicting none (1.04 against 0.54 J/m²). The dipole is unchecked. Where two metals' barriers were calculated to differ by 0.65 eV or more, the measured difference was typically a third of that, so a ranking of metals is the calculation's, and may not hold in real contacts. The 25 electron barriers that were calculated at 0.6 eV or less, with 1.5 eV or more for holes, were 0.5 eV too low on average. About a fifth of the library was added after this comparison: most of its magnets, ordered alloys and semimetals, every crystal of over 24 atoms, and those with Pr, Nd or a noble gas. Eleven electron barriers with those metals, seven of them Cr's, were then 0.77 eV off, or 0.43 without Cr on BN, which was 2.2 eV too low. Three more were stopped unfinished.", "properties": {"electron barrier": {"bar": "missed, with an error in a change of substrate of 0.63 eV, against a bar of 0.40 and 1.31 for predicting no change", "least_change_taken_as_resolved": "0.65 eV"}, "hole barrier": {"bar": "missed, with an error in a change of substrate of 0.80 eV, against a bar of 0.40 and 1.71 for predicting no change", "least_change_taken_as_resolved": "0.8 eV"}}, "failed": {"a barrier's change between two metals on one substrate": "an error of 0.44 eV, against a bar of 0.40 and 0.38 for predicting no change", "work of separation": "an error in a change of 1.04 J/m², against a bar of 0.45 and 0.54 for predicting no change"}}, "known_limit": "Against measurements of liquid metals on crystals with a gap, this method's works of separation did worse than predicting no change. They are those of ideal, clean faces, and can be many times the measured ones, above all on diamond, SiC and nitrides.", "no_result": "The band edges of bulk AgBiS₂ couldn't be calculated, so no DFT was run on the interface. The electrons did not reach self-consistency.", "run_times": ["structure search with the learned potential PET-MAD and D3 (131 atoms): 221 s on 16 vCPUs (AMD EPYC).", "r²SCAN+rVV10 potentials and edges of a bulk crystal in our DFT code (12 atoms): 5 s on 16 vCPUs (AMD EPYC).", "HSE06 band edges of a bulk crystal in our DFT code (12 atoms): 21 s on 16 vCPUs (Intel Xeon).", "a step, with no result: 388 s on 16 vCPUs (AMD EPYC)."]}